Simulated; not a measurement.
{"subject": "a clean grain boundary", "material": "HfN (rock salt)", "boundary": "Σ9 (111)/(-1-15)[1-10] asymmetric tilt boundary", "method": "Plane-wave PAW DFT in our DFT code, at 0 K, without vibrations or spin–orbit coupling. The cell is a periodic bicrystal of 140 atoms, with two equivalent boundaries about 16 Å apart. r²SCAN relaxed its atoms (to 0.01 eV/Å, from a shaken start in place of the program's test for saddles) and its third vector, with the other two held at r²SCAN's bulk lattice. The boundary's energy is the bicrystal's excess over the perfect crystal, on the same k-points in the plane. The work of separation is the energy to part one boundary into two faces in the same repeat, so it has no plastic work and no larger reconstruction. The faces are as the cut leaves them, and may keep part of the boundary. r²SCAN relaxed the faces on a coarser mesh, and their energy is on the bicrystal's. The values in PBEsol and RPBE are single points on r²SCAN's structures, scaled evenly to each method's own bulk volume. The bicrystal's mesh has 64 k-points, a Gaussian smearing of 0.15 eV is extrapolated to none, and the smooth cutoff's middle is 510 eV in r²SCAN, 480 eV in PBEsol and 480 eV in RPBE. The search for lower electronic states was on for these energies.", "search": "Potentials only proposed the structures. 1,683 trials, many with annealing, varied the grains' slide and the boundary's number of atoms, in repeats of up to 2 coincidence cells, at the crystal's own composition. Most ran on the learned potential NEP89, and the learned potential PET-MAD ranked the best. The first two searches, which were independent, did not end on the same energy. r²SCAN relaxed 5 candidates, and this is the lowest that ended soundly, or the simplest within 0.003 J/m² plus 0.7% of it. The cut is the weakest that the potential found among 77 flat and wavy ones.", "lab_check": "Our energies of conducting compounds' boundaries have no lab check, as we found no usable measurement.", "our_tests": "These are of samples from all our crystals. Of 62 boundaries searched again, about three times as long and from other seeds, 4 fell by 3 to 5% in energy and no other by over 1%. In 30, grains 1.7 times as thick changed the energy by 1.3% on average (at most 6.5%), and the excess volume by 0.03 Å (10% of its mean). Relaxing 13 again, with no symmetry and the program's own tolerances and test for saddles, left 12 within 0.5%, while one grain of the other transformed. On six, VASP's r²SCAN was within 3% of our DFT code's in the work of separation, and in the energy within 4%, or 0.003 J/m² for a twin of 0.02.", "doubts": ["Its work of separation is an upper bound, as a larger repeat or a further search may find a weaker cut.", "Some of these results are doubtful; see the notes after them."], "geometry": {"disorientation_deg": 38.9, "lower_grain's_directions": {"x": "[1-10]", "y": "[11-2]"}, "r²SCAN_lattice_constants_A": [4.525, 4.525, 4.525], "in_series": ["the misorientation of the (114) twin, on other planes through [1-10], at 35.3° (the plane's inclination to (114))"]}, "boundary_energy_J_m2": {"r²SCAN": 1.705, "PBEsol": 2.143, "RPBE": 1.47}, "work_of_separation_J_m2": {"r²SCAN": 3.01, "PBEsol": 3.15, "RPBE": 2.41}, "agreement": "The methods agree on the sign of the boundary's energy, and span 39% of r²SCAN's value. The methods agree on the sign of the work of separation, and span 25% of r²SCAN's value.", "r²SCAN_plain_faces": {"about": "r²SCAN relaxed the perfect crystal's slab, 14 Å thick or more and in its smallest repeat, at the flat cut on this plane that the potential found weakest. Where the grains' planes differ, it's the mean of their two slabs. The work to those faces is the work of that cleaving less the boundary's energy.", "work_of_cleaving_the_perfect_crystal_J_m2": 4.6, "work_of_separation_to_those_faces_J_m2": 2.89}, "r²SCAN_form": {"about": "A bond joins unlike atoms within 2.83 Å, so any between like atoms go uncounted. An atom is disturbed if its nearest shells, of twelve or more atoms, lie, as a root mean square, over a tenth of the shortest bond from their places in either grain. A hole's radius is the distance from its middle to the nearest nucleus. Counts are for one boundary.", "excess_volume_A3_per_A2": 0.81, "repeat_in_coincidence_cells": 2, "repeat's_area_A2": 53.2, "the_boundary's_plane_is": "no mirror or glide plane", "disturbed_atoms_per_nm2": 52.6, "net_bonds_missing_per_nm2": 22.6, "bonds_cut_in_separation_per_nm2": 13.2, "shortest_distances_A": {"bicrystal": {"Hf–Hf": 2.97, "Hf–N": 2.1, "N–N": 2.76}, "bulk": {"Hf–Hf": 3.2, "Hf–N": 2.26, "N–N": 3.2}}, "roomiest_hole's_radius_A": {"bicrystal": 2.16, "bulk": 1.96}}, "r²SCAN_sites": {"about": "The 12 most disturbed of the boundary's unlike sites, and then the bulk's.", "columns": ["element", "height_over_the_boundary_A", "in_each_repeat", "bonds", "shortest_bond_A", "mean_bond_A", "voronoi_volume_A3", "bader_charge_e"], "rows": [["N", 0.62, 1, 4, 2.1, 2.15, 14.0, -1.81], ["N", 0.62, 1, 4, 2.1, 2.15, 14.0, -1.81], ["Hf", -0.68, 1, 4, 2.21, 2.25, 15.3, 1.41], ["Hf", -0.68, 1, 4, 2.21, 2.26, 15.4, 1.4], ["Hf", -0.58, 1, 5, 2.17, 2.27, 14.2, 1.89], ["Hf", -0.72, 1, 4, 2.15, 2.24, 15.7, 1.59], ["Hf", -0.71, 1, 4, 2.14, 2.24, 15.7, 1.61], ["Hf", 0.93, 1, 5, 2.18, 2.25, 13.8, 2.08], ["N", -2.14, 1, 5, 2.15, 2.21, 12.8, -1.86], ["N", -2.14, 1, 5, 2.15, 2.21, 12.8, -1.85], ["Hf", 1.88, 1, 5, 2.24, 2.27, 13.5, 1.56], ["N", 1.43, 1, 5, 2.17, 2.24, 13.5, -1.93], ["Hf", "bulk", null, 6, 2.26, 2.26, 11.6, 2.02], ["N", "bulk", null, 6, 2.26, 2.26, 11.6, -2.02]]}, "r²SCAN_other_forms": [{"repeat_in_coincidence_cells": 1, "boundary_energy_J_m2": 1.767, "excess_volume_A3_per_A2": 0.88}, {"repeat_in_coincidence_cells": 1, "boundary_energy_J_m2": 1.778, "excess_volume_A3_per_A2": 0.84}], "r²SCAN_structure": {"about": "The relaxed bicrystal, in Cartesian Å. One boundary lies at z = 16.05, and the other at about 2.", "cell": [[6.4, 0.0, 0.0], [1.6, 8.314, 0.0], [-1.602, -3.642, 32.109]], "atoms": ["N 1.56 7.09 0.21", "N 4.84 7.10 0.21", "Hf 4.80 0.44 0.71", "N 3.21 1.90 1.01", "N 6.39 1.90 1.01", "Hf 1.60 1.07 2.21", "Hf 4.81 6.42 2.31", "Hf 1.58 6.43 2.32", "Hf 3.18 3.58 2.35", "Hf 6.41 3.57 2.35", "N 3.20 7.43 3.54", "N 4.80 4.58 3.64", "N 6.40 7.35 3.65", "N 1.60 4.60 3.67", "N 3.12 1.88 3.78", "N 6.48 1.87 3.78", "Hf 3.22 0.00 4.82", "Hf -0.02 0.00 4.82", "Hf 4.80 2.73 4.88", "Hf 6.39 5.50 4.88", "Hf 3.20 5.54 4.88", "Hf 1.60 2.81 4.98", "N 1.60 6.47 6.21", "N 4.80 6.48 6.21", "N 4.80 0.91 6.22", "N 1.60 0.91 6.22", "N 3.22 3.70 6.25", "N 6.38 3.68 6.26", "Hf 6.40 7.39 7.55", "Hf 4.80 4.62 7.55", "Hf 1.60 4.64 7.57", "Hf 3.20 7.40 7.57", "Hf 3.20 1.83 7.57", "Hf 6.40 1.84 7.58", "N 1.60 2.77 8.84", "N 4.80 2.77 8.84", "N 0.00 0.00 8.84", "N 3.20 0.00 8.84", "N 3.20 5.54 8.85", "N 6.39 5.54 8.85", "Hf 1.60 6.47 10.11", "Hf 4.80 6.48 10.12", "Hf 4.80 0.91 10.12", "Hf 6.40 3.68 10.12", "Hf 3.20 3.69 10.14", "Hf 1.60 0.92 10.14", "N 1.62 4.63 11.43", "N 4.78 4.62 11.44", "N 4.80 -0.91 11.47", "N 1.60 -0.91 11.47", "N 3.20 1.84 11.48", "N 6.40 1.84 11.48", "Hf 6.40 5.50 12.71", "Hf 4.80 2.77 12.81", "Hf 1.61 2.82 12.81", "Hf 3.20 5.59 12.81", "Hf 0.02 0.00 12.87", "Hf 3.18 0.00 12.87", "N 1.52 6.44 13.91", "N 4.88 6.43 13.91", "N 6.40 3.71 14.02", "N 1.60 0.96 14.04", "N 3.20 3.74 14.05", "N 4.80 0.89 14.15", "Hf 1.59 4.74 15.34", "Hf 4.82 4.73 15.34", "Hf 0.02 1.88 15.37", "Hf 3.19 1.89 15.38", "Hf 4.80 -1.07 15.48", "N 1.61 6.42 16.68", "N 4.79 6.41 16.68", "Hf 1.60 -0.44 16.98", "N 3.16 1.22 17.48", "N 0.04 1.22 17.48", "Hf 4.80 2.69 17.94", "Hf 1.60 2.78 17.94", "N 6.40 4.24 18.49", "N 3.20 4.26 18.51", "Hf 4.82 5.75 18.67", "Hf 1.57 5.77 18.67", "N 1.60 -1.01 19.14", "N 4.80 -1.06 19.33", "Hf 3.22 0.52 19.53", "Hf -0.02 0.52 19.54", "N 1.60 2.04 20.07", "N 4.80 2.04 20.09", "Hf 3.20 3.58 20.57", "Hf 6.40 3.58 20.58", "N 4.80 5.14 20.98", "N 1.60 5.14 20.98", "Hf 1.60 -1.65 21.40", "Hf 4.80 -1.66 21.44", "N 0.00 -0.12 21.81", "N 3.20 -0.12 21.82", "Hf 4.80 1.40 22.27", "Hf 1.60 1.42 22.27", "N 3.20 2.95 22.73", "N 0.00 2.94 22.74", "Hf 1.60 4.49 23.18", "Hf 4.80 4.48 23.18", "N 1.60 -2.27 23.55", "N 4.80 -2.28 23.59", "Hf 0.00 -0.75 24.05", "Hf 3.20 -0.75 24.06", "N 1.60 0.80 24.43", "N 4.80 0.81 24.44", "Hf 0.00 2.34 24.90", "Hf 3.20 2.34 24.90", "N 1.60 3.87 25.36", "N 4.80 3.87 25.36", "Hf 1.60 -2.89 25.74", "Hf 4.80 -2.89 25.75", "N 0.00 -1.36 26.21", "N 3.20 -1.37 26.25", "Hf 1.60 0.19 26.62", "Hf 4.80 0.18 26.62", "N 0.00 1.73 27.06", "N 3.20 1.72 27.07", "Hf 4.80 3.26 27.53", "Hf 1.60 3.27 27.53", "N 3.20 4.80 27.98", "N 6.40 4.80 27.98", "Hf 0.00 -1.98 28.36", "Hf 3.20 -1.99 28.40", "N 4.80 -0.47 28.82", "N 1.60 -0.47 28.82", "Hf 0.00 1.09 29.22", "Hf 3.20 1.09 29.23", "N 1.60 2.63 29.71", "N 4.80 2.63 29.72", "Hf 0.02 4.15 30.26", "Hf 3.18 4.15 30.26", "N 0.00 -2.58 30.47", "N 3.20 -2.63 30.66", "Hf 4.83 -1.10 31.13", "Hf 1.57 -1.08 31.13", "N 3.20 0.41 31.29", "N 0.00 0.43 31.31", "Hf 4.80 1.89 31.86", "Hf 1.60 1.98 31.86"]}, "notes_on_the_results": {"doubts": ["Few or none of the search's random starts led straight to this form, so a lower one may well exist.", "In r²SCAN, PBEsol and RPBE the cleaved cell is spin-polarised."]}, "run_times": ["search for the boundary's low forms, on the learned potential NEP89 (in LAMMPS) and the learned potential PET-MAD, 4 runs: 359 to 479 s each on 16 vCPUs (AMD EPYC, Intel Xeon).", "r²SCAN relaxation of the bulk, in our DFT code (2 atoms): 20 s on 16 vCPUs (AMD EPYC).", "r²SCAN relaxation of one form of the boundary, with single points of it and of the perfect crystal, in our DFT code, 4 runs (56 to 64 atoms): 253 to 469 s each on 16 vCPUs (AMD EPYC, Intel Xeon).", "r²SCAN relaxation of one form of the boundary, with single points of it and of the perfect crystal, in our DFT code (140 atoms): 794 s on 32 vCPUs (Intel Xeon).", "r²SCAN single points of the bicrystal and the perfect crystal, in our DFT code (140 atoms): 4,664 s on 32 vCPUs (AMD EPYC 9755).", "search for the weakest cut, on the learned potential PET-MAD (140 atoms): 80 s on 16 vCPUs (Intel Xeon).", "r²SCAN relaxation and single point of the cleaved cell, in our DFT code, 2 runs (34 to 140 atoms): 39 to 996 s each on one H100.", "PBEsol relaxation of the bulk, in our DFT code (2 atoms): 17 s on 16 vCPUs (AMD EPYC).", "PBEsol single points of the bicrystal and the perfect crystal, in our DFT code (140 atoms): 94 s on one H100.", "PBEsol single point of the cleaved cell, in our DFT code (140 atoms): 163 s on one H100.", "RPBE relaxation of the bulk, in our DFT code (2 atoms): 18 s on 16 vCPUs (AMD EPYC).", "RPBE single points of the bicrystal and the perfect crystal, in our DFT code (140 atoms): 114 s on one H100.", "RPBE single point of the cleaved cell, in our DFT code (140 atoms): 149 s on one H100.", "r²SCAN single points of the bicrystal and the perfect crystal, in our DFT code, 2 runs (62 to 64 atoms): 63 to 152 s each on one H100.", "search for the perfect crystal's weakest flat cut, on the learned potential PET-MAD (12 atoms): 21 s on 8 vCPUs (Intel Xeon).", "r²SCAN relaxation and single point of the cleaved cell, in our DFT code (12 atoms): 1,490 s on 8 vCPUs (Intel Xeon)."]}